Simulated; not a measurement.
{"film": "amorphous Ga₂O₃", "defect": "an added H₂ molecule", "series": "H₂ molecules in amorphous Ga₂O₃, from site to site", "method": "Plane-wave PAW DFT in our DFT code, at the one k-point (¼, ¼, ¼) and at the film's own fixed lattice. r²SCAN found the structures, with the middle of a smooth cutoff at 330 eV in the searches and then at 540 eV. HSE06, DD-PBE0 and HISS are single points at those structures, at 510 eV. DD-PBE0 has 1/ε∞ = 0.307 of exact exchange, by the film's calculated ε∞, and HISS is a double range-separated hybrid. An even number of electrons was relaxed without spin, and then tested for a lower magnetic state in r²SCAN, but in the hybrids only at saddles with a narrow gap. \"HSE06, relaxed\" is no single point, but has each structure converged again in HSE06. At each charge DFT relaxed starting structures about the site, and for a full shell that stayed there a learned potential proposed more. The lowest form at the site was taken, which needn't be the lowest in the cell. Where hops were searched, it then settled, step by step, into any lower minimum that it reaches with its electrons kept, either over less than 0.2 eV or, if that minimum is no hop away, by a way no higher than its lowest hop. Values are for the settled form unless they say otherwise. Only intact H₂ was searched, and a split pair may lie lower. Its turning is treated as a harmonic vibration, which is crude in a wide void. A hop moves an O or H by over 1.5 Å to another site, or changes what an H is bonded to. It keeps any trapped electrons at every minimum and saddle on its way, and in r²SCAN has a barrier back of at least 0.15 eV. Its barrier is r²SCAN's highest saddle over the start, with no zero-point energy or correction for images. Where it has several, those within 0.1 eV of that one were tested too, and some lower ones, as where its prefactor is large. Its rate adds the waiting time over any of them that lengthens the wait by a quarter or more in some method. An untested one may still be the slowest. A rate is along that one way, and counts no time in any minimum but the start. A hop's end may fall further. A single hop may be undone, so these aren't the activation energies of diffusion. Climbing-image nudged elastic bands (NEBs) ran towards the likeliest neighbouring minima. A saddle was sought at each hump, and any that converged was relaxed down both sides, until saddles, or NEBs with no hump, joined the two ends, or a few rounds had run. The lowest hops found are given, with each sort of end in turn. Rates are from harmonic transition-state theory with quantum modes and no thermal expansion, times Skodje and Truhlar's tunnelling factor for a parabolic barrier. A prefactor is one saddle's rate divided by exp(−barrier/kT), so it includes the zero-point energy, which the barrier leaves out. Every method's rate has r²SCAN's prefactor, in which any other mode within 15 cm⁻¹ of zero counts as 15. The modes are the whole cell's, at the lower cutoff. Structures and charges are r²SCAN's. In, Ga and Zn count as bonded to O within 2.65, 2.35 and 2.5 Å, and to H within 2.45, 2.2 and 2.25. A bond to O is broken or made if it passes that by 0.15 Å on both sides. Coordinates are in Å from the O, the vacant site, the H or the middle of two H.", "film's_making": "The film is modelled by 8 cubic, periodic and stoichiometric cells of 180 atoms, with no surface and no hydrogen of their own. A learned potential cooled each from a melt, at 10 K/ps from 1,900 to 700 K, at no pressure. r²SCAN relaxed the cells to zero pressure, though a cube keeps a shear stress of about 1 GPa, and aged them: it put a vacancy (neutral, and +2) or a proton at each O, or a hydride beside each metal atom, relaxed, undid that and relaxed again, and kept any form that was over 0.04 eV lower with no O–O or metal–metal bond. A wider search can still find lower ones. A sputtered or ALD film isn't made so, and its structure may differ.", "known_errors": "At 34 sites r²SCAN's search was repeated with twice the effort and another seed. Of their 50 lowest barriers, 37 stayed within 0.05 eV. The rest moved by a median of 24%, and three several-fold, mostly as the defect began in another form. At the full cutoff and with opposite finite differences, 12 hops' r²SCAN prefactors moved by 0.08 of a decade (root mean square; 20%), but the harmonic approximation itself wasn't tested. Converged again in cells eight times as large, in r²SCAN at the lower cutoff, 61 barriers moved by 0.10 eV (root mean square; 12% of their mean), and most where the defect rearranges the film widely. Nine more had saddles whose filled level lay over r²SCAN's conduction edge or within 0.3 eV of it, and at least four of those ionised. Even with their electrons kept at the defect, the nine fell by 25% on average (17% in HSE06 at those structures), and two by over 75%. At the same structures, 31 r²SCAN barriers differed in VASP by 0.05 eV (root mean square; 6%). Against the RPA at the same structures, 36 barriers of defects with H were on average 12% lower in r²SCAN, and 7 to 8% in HSE06 and DD-PBE0, while HISS's scattered by 12%. For 24 of bare vacancies, the root mean square difference was 5% in HSE06 and DD-PBE0, 10% in r²SCAN and 14% in HISS.", "lab_check": "We found no measured barrier or rate that is known to be this defect's, so these values are unchecked. Models of films' anneals and transistors' drift that were built on like calculations have missed their tests against measurements.", "cell": {"atoms": "Ga72 O108", "side_Å": 12.82, "film's_density_g/cm³": 5.26}, "site": "cell 4, site 153, an O that was chosen beside its cell's widest void", "charges": [{"charge": "0", "start": {"hydrogen_is": "H₂", "hydrogen": [{"nearest_O_Å": 2.475, "other_H_Å": 0.743, "Bader_charge_e": 0.04}, {"nearest_O_Å": 2.45, "other_H_Å": 0.743, "Bader_charge_e": -0.04}]}, "search": "33 relaxations at neighbouring places, 38 NEBs and 24 saddles", "hops": [{"hop": "from H₂ to one H on metal and a hydroxyl", "saddles_on_the_way": 1, "H_moves_Å": [1.01, 1.37], "film's_change": {"furthest_move": "Ga by 0.54 Å", "move_over_0.5_Å": "1 Ga", "bonds_broken": "2 Ga–O", "bonds_made": "1 Ga–O"}, "saddle": {"its_unstable_mode_moves_most": "H", "hydrogen": [{"nearest_O_Å": 2.234, "its_metals": "Ga at 1.85 Å (4 O)", "other_H_Å": 0.987, "Bader_charge_e": -0.42}, {"nearest_O_Å": 1.255, "next_O_Å": 2.39, "between_those_O_Å": 2.75, "nearest_O's_metals": "Ga at 1.87 Å (4 O), Ga at 1.92 Å (6 O)", "other_H_Å": 0.987, "Bader_charge_e": 0.4}], "atoms_within_3.5_Å_of_the_moving_H_xyz": "H 0.00 0.00 0.00; H -0.51 -0.84 -0.08; O 0.48 1.16 0.00; Ga -2.18 -0.20 0.37; Ga -0.39 1.50 -1.62; O -1.35 0.44 1.92; O -2.08 0.89 -1.14; Ga -0.12 2.09 1.56; O 1.25 -1.34 2.03; Ga 2.31 0.12 1.47; O 0.35 0.27 -2.75; O 2.81 -0.35 -0.29; Ga -0.38 -0.83 2.76; O 1.27 1.23 2.57; O -2.69 -2.01 0.17", "imaginary_wavenumber_cm⁻¹": 861}, "end": {"hydrogen_is": "one H on metal and a hydroxyl", "hydrogen": [{"nearest_O_Å": 2.44, "its_metals": "Ga at 1.64 Å (4 O)", "other_H_Å": 1.54, "Bader_charge_e": -0.47}, {"nearest_O_Å": 0.99, "next_O_Å": 2.51, "between_those_O_Å": 2.8, "nearest_O's_metals": "Ga at 1.94 Å (5 O), Ga at 1.97 Å (6 O)", "other_H_Å": 1.54, "Bader_charge_e": 0.57}]}, "end_over_the_start_eV": {"r²SCAN": 0.63, "HSE06": 0.54, "DD-PBE0": 0.53, "HISS": 0.58, "HSE06, relaxed": 0.54}, "barrier_eV": {"r²SCAN": 0.88, "HSE06": 0.87, "DD-PBE0": 0.89, "HISS": 0.99, "HSE06, relaxed": 0.87}, "barrier's_range_across_methods": {"eV": 0.12, "percent_of_their_mean": 14}, "zero-point_change_eV": 0.01, "rates": {"100 °C": {"prefactor_THz": 4.6, "log10_of_the_rate_per_second": {"r²SCAN": 0.8, "HSE06": 0.9, "DD-PBE0": 0.6, "HISS": -0.8, "HSE06, relaxed": 0.9}, "range_in_decades": 1.7, "H's_rate_over_D's": 2.4}, "250 °C": {"prefactor_THz": 2.6, "log10_of_the_rate_per_second": {"r²SCAN": 4.0, "HSE06": 4.0, "DD-PBE0": 3.8, "HISS": 2.8, "HSE06, relaxed": 4.1}, "range_in_decades": 1.2, "H's_rate_over_D's": 2.2}, "400 °C": {"prefactor_THz": 1.8, "log10_of_the_rate_per_second": {"r²SCAN": 5.7, "HSE06": 5.8, "DD-PBE0": 5.6, "HISS": 4.8, "HSE06, relaxed": 5.8}, "range_in_decades": 0.9, "H's_rate_over_D's": 2.0}}}, {"hop": "H₂ moves to another place", "saddles_on_the_way": 1, "H_moves_Å": [4.65, 5.26], "film's_change": {"furthest_move": "O by 1.28 Å", "move_over_0.5_Å": "1 O", "bonds_made": "1 Ga–O"}, "saddle": {"its_unstable_mode_moves_most": "H", "hydrogen": [{"nearest_O_Å": 1.996, "its_metals": "Ga at 2.05 Å (4 O)", "other_H_Å": 0.738, "Bader_charge_e": -0.06}, {"nearest_O_Å": 2.006, "other_H_Å": 0.738, "Bader_charge_e": 0.04}], "atoms_within_3.5_Å_of_the_moving_H_xyz": "H 0.00 0.00 0.00; H 0.71 -0.15 -0.11; O -1.09 -1.61 -0.48; O -1.25 1.82 -0.10; O 0.25 0.43 -2.23; Ga 1.53 0.29 1.71; O 2.02 1.33 0.22; Ga 0.14 -1.48 -1.96; Ga 0.77 2.02 -1.25; O 1.24 -1.57 1.50; O 0.02 1.27 2.15; Ga -0.60 -2.02 1.43; Ga -1.85 0.99 1.50; O -1.68 -0.78 2.23; Ga -2.83 -1.02 -0.79; O -3.32 0.36 0.41; O 1.98 -1.97 -2.05; Ga 0.60 2.98 1.69", "imaginary_wavenumber_cm⁻¹": 86}, "end": {"hydrogen_is": "H₂", "hydrogen": [{"nearest_O_Å": 2.048, "other_H_Å": 0.746, "Bader_charge_e": 0.0}, {"nearest_O_Å": 1.914, "other_H_Å": 0.746, "Bader_charge_e": -0.03}]}, "end_over_the_start_eV": {"r²SCAN": 0.98, "HSE06": 0.93, "DD-PBE0": 0.9, "HISS": 0.86, "HSE06, relaxed": 0.93}, "barrier_eV": {"r²SCAN": 1.31, "HSE06": 1.29, "DD-PBE0": 1.28, "HISS": 1.31, "HSE06, relaxed": 1.29}, "barrier's_range_across_methods": {"eV": 0.03, "percent_of_their_mean": 2}, "zero-point_change_eV": 0.09, "rates": {"100 °C": {"prefactor_THz": 0.086, "log10_of_the_rate_per_second": {"r²SCAN": -6.8, "HSE06": -6.4, "DD-PBE0": -6.4, "HISS": -6.7, "HSE06, relaxed": -6.4}, "range_in_decades": 0.4, "H's_rate_over_D's": 0.7}, "250 °C": {"prefactor_THz": 0.14, "log10_of_the_rate_per_second": {"r²SCAN": -1.5, "HSE06": -1.2, "DD-PBE0": -1.2, "HISS": -1.4, "HSE06, relaxed": -1.2}, "range_in_decades": 0.3, "H's_rate_over_D's": 0.9}, "400 °C": {"prefactor_THz": 0.18, "log10_of_the_rate_per_second": {"r²SCAN": 1.4, "HSE06": 1.6, "DD-PBE0": 1.6, "HISS": 1.5, "HSE06, relaxed": 1.6}, "range_in_decades": 0.2, "H's_rate_over_D's": 1.0}}}, {"hop": "from H₂ to one H on metal and a hydroxyl", "saddles_on_the_way": 1, "H_moves_Å": [1.6, 0.88], "film's_change": {"furthest_move": "O by 1.26 Å", "move_over_0.5_Å": "4 O and 1 Ga", "bonds_broken": "3 Ga–O", "bonds_made": "3 Ga–O"}, "saddle": {"its_unstable_mode_moves_most": "H", "hydrogen": [{"nearest_O_Å": 1.307, "next_O_Å": 2.43, "between_those_O_Å": 3.01, "nearest_O's_metals": "Ga at 1.85 Å (4 O), Ga at 1.88 Å (6 O)", "other_H_Å": 0.948, "Bader_charge_e": 0.41}, {"nearest_O_Å": 2.255, "its_metals": "Ga at 1.87 Å (4 O)", "other_H_Å": 0.948, "Bader_charge_e": -0.4}], "atoms_within_3.5_Å_of_the_moving_H_xyz": "H 0.00 0.00 0.00; H 0.40 0.44 0.73; O -0.59 -0.58 -1.01; Ga -0.89 1.30 1.78; O -1.48 -0.48 1.87; Ga -2.34 -0.07 -1.31; O 1.73 1.90 -1.09; O -0.63 2.67 0.52; Ga -0.49 -2.41 -1.43; O 1.25 -1.90 1.88; Ga -0.42 -1.75 2.68; O -0.54 -3.15 0.49; Ga 1.19 3.04 0.22; O 1.68 -2.73 -0.92; O -2.26 1.73 -1.79", "imaginary_wavenumber_cm⁻¹": 771}, "end": {"hydrogen_is": "one H on metal and a hydroxyl", "hydrogen": [{"nearest_O_Å": 0.978, "next_O_Å": 2.45, "between_those_O_Å": 2.98, "nearest_O's_metals": "Ga at 1.90 Å (4 O), Ga at 1.94 Å (6 O)", "other_H_Å": 1.83, "Bader_charge_e": 0.62}, {"nearest_O_Å": 2.404, "its_metals": "Ga at 1.63 Å (4 O)", "other_H_Å": 1.83, "Bader_charge_e": -0.46}]}, "end_over_the_start_eV": {"r²SCAN": 1.1, "HSE06": 0.99, "DD-PBE0": 0.95, "HISS": 0.96, "HSE06, relaxed": 0.98}, "barrier_eV": {"r²SCAN": 1.47, "HSE06": 1.41, "DD-PBE0": 1.39, "HISS": 1.39, "HSE06, relaxed": 1.4}, "barrier's_range_across_methods": {"eV": 0.08, "percent_of_their_mean": 6}, "zero-point_change_eV": 0.03, "rates": {"100 °C": {"prefactor_THz": 9.4, "log10_of_the_rate_per_second": {"r²SCAN": -6.9, "HSE06": -6.1, "DD-PBE0": -5.7, "HISS": -5.8, "HSE06, relaxed": -6.0}, "range_in_decades": 1.1, "H's_rate_over_D's": 2.4}, "250 °C": {"prefactor_THz": 6.8, "log10_of_the_rate_per_second": {"r²SCAN": -1.3, "HSE06": -0.8, "DD-PBE0": -0.5, "HISS": -0.6, "HSE06, relaxed": -0.7}, "range_in_decades": 0.8, "H's_rate_over_D's": 2.2}, "400 °C": {"prefactor_THz": 5.2, "log10_of_the_rate_per_second": {"r²SCAN": 1.7, "HSE06": 2.2, "DD-PBE0": 2.3, "HISS": 2.3, "HSE06, relaxed": 2.2}, "range_in_decades": 0.6, "H's_rate_over_D's": 2.0}}}]}], "note_on_the_runs": "A run of rough relaxations has up to four, with the time of all and the steps of the longest.", "run_times": ["rough r²SCAN relaxations of a search, in our DFT code, 9 runs (182 atoms): 189 to 684 s each on 8 vCPUs (AMD EPYC).", "rough r²SCAN bands, with their saddles and descents, in our DFT code, 38 runs (182 atoms): 161 to 2,239 s each on 8 vCPUs (AMD EPYC).", "r²SCAN saddle search and single point, in our DFT code, 3 runs (182 atoms): 267 to 462 s each on 8 vCPUs (AMD EPYC).", "single points in HSE06, DD-PBE0, HISS, with the search for lower states, in our DFT code, 6 runs (182 atoms): 40 to 55 s each on one H200.", "HSE06 saddle search and single point, in our DFT code, 3 runs (182 atoms): 31 to 48 s each on one H200.", "r²SCAN relaxation and single point, in our DFT code, 3 runs (182 atoms): 220 to 260 s each on 8 vCPUs (AMD EPYC).", "HSE06 relaxation and single point, in our DFT code, 3 runs (182 atoms): 24 to 25 s each on one H200.", "the whole cell's rough r²SCAN force constants, by finite differences, in our DFT code, 4 runs (182 atoms): 187 to 208 s each on one H200."]}